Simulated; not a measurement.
{"title": "Diffusion of He through Ni₃Al, as an interstitial", "series": ["He in intermetallic compounds, between the sites", "Light impurities in Ni₃Al, between the sites"], "method": "Plane-wave PAW DFT in VASP 6.6.1, in a neutral periodic cell of the ideal crystal, of fixed size, with no spin–orbit coupling. The supercells have no spin, though PBEsol tested the guest's main structures for a moment. The learned potentials PET-MAD-S 1.6 and PET-OMAD-S 1.0 proposed structures and shaped the optimiser's steps, and give none of the values. r²SCAN relaxed them with quicker settings: a coarse 2×2×2 k-mesh, a smearing of 0.2 eV, a cutoff of 400 eV, and softer PAW datasets, some with fewer semicore shells. Those also gave the guest's force constants, by central differences with the host held still. Its final energies are single points at 500 eV, with the recommended or harder datasets, on a 6×6×6 mesh in the coarse mesh's density (Harris's energy), extrapolated from a smearing of 0.1 eV to none. For those each structure was given any symmetry that it had within 0.1 Å, and stretched to those datasets' lattice, which was relaxed at 800 eV. r²SCAN+rVV10, PBEsol and RPBE gave single points at those structures on the coarse mesh, stretched to each one's own lattice (for r²SCAN+rVV10 only to first order, by the pressure), and take r²SCAN's correction for the mesh and its force constants. Each relaxed its own gases and elements.", "search": "Between them the potentials found 11 forms and tried 69 paths. r²SCAN's runs on those that could matter numbered 9 for single points, 3 for relaxations and 3 for searches for saddles. Each new saddle that converged was followed down to its ends. Twenty random cases were searched again, harder and from another seed but with the same potentials. They gave no path that was over 0.02 eV (1%) lower. The guest may push out a host atom that stays near, but the crystal has no other defect. In a real film, grain boundaries are often much faster than the lattice.", "definitions": "A migration barrier is the highest saddle of the lowest path found on which the guest can travel without end in those directions, over its lowest form. Directions are on the conventional cell's three axes. The diffusivity is a lone interstitial's, from harmonic transition-state theory for each hop found, summed over the crystal's network of them. It counts only the guest's own vibrations, and leaves out the host's, tunnelling, recrossing, expansion, melting and changes of phase. The theory fails where a barrier is under a few kT, and an error of 0.1 eV is 0.75 decades at 400 °C. The activation energy and D₀ are those of the tangent to ln D against 1/kT. The permeability is the interstitials' steady flux times a film's thickness, with 1 bar of each named gas on one side and no guest on the other. It assumes a dilute solution, surfaces in equilibrium with the gases, and that no compound of the guest forms, so under a reactive gas it's only a coefficient, to be scaled down to the guest's real activity. A relaxation volume is the defect's swelling of the crystal at a fixed shape: the rise in the cell's pressure times its volume, over the bulk modulus for an even scaling of the perfect crystal. A free crystal's can differ much where the crystal is anisotropic or its atoms shift under pressure, and a small one even in sign. The strain energy is roughly what the even swelling would release, and hasn't been taken off.", "known_errors": "We found no sound measurement for this sort of guest and host, so these values are unchecked. In tests, a still finer mesh moved barriers by up to 0.04 eV (3%) in eight cases, harder datasets at 600 eV by up to 0.01 eV (1%) in six, and a self-consistent density by as much in five. The fine mesh's own correction can be 0.2 eV (about 10%), so the path that the coarse one chose may not be quite the lowest. The cell's size wasn't tested. Relaxation volumes come from the coarse mesh, and were up to 12% off for five interstitials, and probably about 20% for copper's vacancy, though one doubtful test gave 50%. A hop that seemed to lie well under the highest had only one single point, which can miss its top.", "doubts": ["With spin, r²SCAN makes this crystal ferromagnetic. These runs leave that out."], "host": {"name": "Ni₃Al", "structure": "Cu₃Au type", "space_group": "Pm-3m (221)", "r²SCAN lattice constants, Å": [3.523, 3.523, 3.523], "r²SCAN bulk modulus, under a uniform stretch with no relaxation, GPa": 203, "supercell": "108 sites, about 11 Å or more from their images", "formation energy, eV per atom": {"r²SCAN": -0.42, "r²SCAN+rVV10": -0.41, "PBEsol": -0.45, "RPBE": -0.42}, "r²SCAN mean Bader charges, e": {"Ni": -0.68, "Al": 2.03}}, "traps": "In r²SCAN, the Al vacancy binds this guest by 2.74 eV. In r²SCAN, the Ni vacancy binds this guest by 2.27 eV. With vacancies in equilibrium, r²SCAN has at most about 10^-4 of the guests as interstitials at 400 °C. So a measured diffusivity would be that much lower, unless the guest moves faster with vacancies, which wasn't calculated. Such traps lower the effective diffusivity, but not the steady permeation by interstitials.", "values": {"migration barrier in all three dimensions, eV": {"static": {"r²SCAN": 0.69, "r²SCAN+rVV10": 0.7, "PBEsol": 0.75, "RPBE": 0.54}, "with zero-point energies": {"r²SCAN": 0.7, "r²SCAN+rVV10": 0.71, "PBEsol": 0.76, "RPBE": 0.55}}, "agreement": "r²SCAN, r²SCAN+rVV10, PBEsol and RPBE put the lowest static barrier from 0.54 to 0.75 eV, a spread of 30% of r²SCAN's value.", "diffusivity": {"log₁₀ D, with D in m²/s": {"100 °C": {"r²SCAN": -15.2, "r²SCAN+rVV10": -15.4, "PBEsol": -16.0, "RPBE": -13.1}, "400 °C": {"r²SCAN": -11.0, "r²SCAN+rVV10": -11.1, "PBEsol": -11.4, "RPBE": -9.8}, "800 °C": {"r²SCAN": -9.0, "r²SCAN+rVV10": -9.1, "PBEsol": -9.3, "RPBE": -8.3}}, "activation energy at 400 °C, eV": {"r²SCAN": 0.7, "r²SCAN+rVV10": 0.71, "PBEsol": 0.76, "RPBE": 0.55}, "log₁₀ D₀ at 400 °C, with D₀ in m²/s": {"r²SCAN": -5.8, "r²SCAN+rVV10": -5.8, "PBEsol": -5.8, "RPBE": -5.8}}, "log₁₀ of the permeability, in atoms m⁻¹ s⁻¹": {"under He": {"100 °C": {"r²SCAN": -51.0, "r²SCAN+rVV10": -51.4, "PBEsol": -48.5, "RPBE": -48.9}, "400 °C": {"r²SCAN": -20.6, "r²SCAN+rVV10": -20.8, "PBEsol": -19.2, "RPBE": -19.4}, "800 °C": {"r²SCAN": -6.4, "r²SCAN+rVV10": -6.6, "PBEsol": -5.6, "RPBE": -5.7}}}}, "the lowest form, in r²SCAN": {"form": "The guest lies 1.62 Å from the nearest site, which is one of Ni.", "guest's nearest atoms' distances, Å": {"Ni": [1.75, 1.75, 1.75, 2.05, 2.05, 2.05]}, "guest's Bader charge, e": -0.13, "guest's Bader volume, Å³": 3.2, "quanta of the guest's vibrations, meV": [38, 38, 40], "relaxation volume, Å³": 7.4, "strain energy of the fixed cell, eV": 0.03, "atoms around the guest (x y z from it, Å)": "Ni -0.18 -0.18 -1.73; Ni 1.73 -0.18 0.18; Ni -0.18 1.73 0.18; Ni -0.17 -2.04 0.17; Ni -2.04 -0.17 0.17; Ni -0.17 -0.17 2.04; Al 1.63 1.63 -1.63; Al 1.62 -1.95 -1.62; Al -1.95 1.62 -1.62; Al 1.62 1.62 1.95; Al -1.94 -1.94 -1.61; Al 1.61 -1.94 1.94; Al -1.94 1.61 1.94; Al -1.94 -1.94 1.94"}, "the highest saddle for travel in all three dimensions, in r²SCAN": {"on a hop in which": "the guest moves 3.2 Å", "form": "The guest lies 1.24 Å from the nearest site, which is one of Al.", "guest's nearest atoms' distances, Å": {"Ni": [1.63], "Al": [1.68]}, "guest's Bader charge, e": -0.18, "guest's Bader volume, Å³": 3.8, "quanta of the guest's vibrations across the path, meV": [45, 91], "relaxation volume, Å³": 8.9, "strain energy of the fixed cell, eV": 0.04, "atoms around the guest (x y z from it, Å)": "Ni 1.32 0.95 0.00; Al -0.95 -1.39 0.00; Ni -0.72 0.79 -1.84; Ni -0.72 0.79 1.84; Ni 1.08 -1.02 -1.80; Ni 1.08 -1.02 1.80; Ni -2.46 0.74 0.00; Al -0.70 2.54 0.00; Ni 1.06 -2.77 0.00; Al 2.83 -1.02 0.00; Ni -2.48 -1.03 -1.78; Ni -2.48 -1.03 1.78; Ni 1.07 2.53 -1.79; Ni 1.07 2.53 1.79; Ni -0.71 -2.83 -1.82; Ni -0.71 -2.83 1.82; Ni 2.86 0.75 -1.81; Ni 2.86 0.75 1.81"}, "path": {"about": "These hops can be repeated without end, with any steps between forms that differ by under 0.35 Å, which are taken to have no barrier and aren't listed. Energies here are r²SCAN's with the quicker settings, which can be 0.1 eV or more off, over form A, which is the lowest. A form with no energy wasn't fully relaxed in DFT, and its shape may be a learned potential's.", "forms": {"A": {"energy, eV": 0.0, "form": "The guest lies 1.62 Å from the nearest site, which is one of Ni.", "guest's nearest atoms' distances, Å": {"Ni": [1.75, 1.75, 1.75, 2.05, 2.05, 2.05]}}}, "hops": [{"from": "A", "to": "A", "in which": "the guest moves 3.2 Å", "top, eV": 0.74}]}, "run_times": ["a perfect crystal, relaxed in r²SCAN in VASP, 4 runs (1 to 4 atoms): 50 to 210 s each on 32 vCPUs (AMD EPYC, Intel Xeon).", "a perfect crystal, relaxed in PBEsol in VASP, 3 runs (1 to 4 atoms): 27 to 46 s each on 32 vCPUs (AMD EPYC, Intel Xeon).", "a perfect crystal, relaxed in RPBE in VASP, 3 runs (1 to 4 atoms): 27 to 111 s each on 32 vCPUs (AMD EPYC, Intel Xeon).", "a perfect crystal, relaxed in r²SCAN+rVV10 in VASP, 3 runs (1 to 4 atoms): 52 to 128 s each on 32 vCPUs (AMD EPYC, Intel Xeon).", "a reference gas, relaxed in r²SCAN in VASP, with its vibrations (1 atoms): 48 s on 16 vCPUs (AMD EPYC).", "a reference gas, relaxed in PBEsol in VASP, with its vibrations (1 atoms): 33 s on 16 vCPUs (AMD EPYC).", "a reference gas, relaxed in RPBE in VASP, with its vibrations (1 atoms): 43 s on 16 vCPUs (AMD EPYC).", "a reference gas, relaxed in r²SCAN+rVV10 in VASP, with its vibrations (1 atoms): 65 s on 16 vCPUs (AMD EPYC).", "single points in r²SCAN and r²SCAN+rVV10 in VASP, with Bader charges by critic2, and r²SCAN's levels on the fine mesh, 3 runs (108 to 109 atoms): 2,007 to 5,923 s each on 32 vCPUs (AMD EPYC).", "a PBEsol single point in VASP, on the coarse mesh, 3 runs (108 to 109 atoms): 553 to 769 s each on 16 vCPUs (AMD EPYC, Intel Xeon).", "a RPBE single point in VASP, on the coarse mesh, 3 runs (108 to 109 atoms): 680 to 884 s each on 16 vCPUs (AMD EPYC).", "a search for forms and paths with the learned potential PET-MAD-S 1.6, which only proposes structures (109 atoms): 1,124 s on 8 vCPUs (AMD EPYC).", "a search for forms and paths with the learned potential PET-OMAD-S 1.0, which only proposes structures (109 atoms): 1,032 s on 8 vCPUs (AMD EPYC).", "the choice of the next runs, with any further paths from the learned potential PET-MAD-S 1.6, 6 runs: 2 to 3 s each on 4 vCPUs (AMD EPYC, Intel Xeon).", "a r²SCAN single point in VASP, to screen a proposed structure, 9 runs (109 atoms): 775 to 1,586 s each on 16 vCPUs (AMD EPYC, Intel Xeon).", "a r²SCAN relaxation in VASP, with the guest's force constants, 3 runs (109 atoms): 1,927 to 3,390 s each on 32 vCPUs (AMD EPYC).", "a r²SCAN search for a saddle in VASP, with the guest's force constants and a descent to its ends, 3 runs (109 atoms): 1,855 to 7,277 s each on 32 vCPUs (AMD EPYC, Intel Xeon).", "PBEsol single points in VASP, with and without spin, 2 runs (109 atoms): 2,143 to 3,266 s each on 16 vCPUs (AMD EPYC, Intel Xeon)."]}